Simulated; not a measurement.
{"formula": "Pb4La3BiO14", "space_group": "C2", "property": "Bader charges", "method": {"name": "r²SCAN, with Bader's analysis of the density", "program": "our DFT code", "known_error": "In our tests on over 100 crystals, our DFT code's and VASP's mean charges of an element differed by 0.01 e in the median, and by about 0.3 e at most, in perchlorates, where our DFT code's match a calculation with all the electrons."}, "notes": ["Sites are numbered by element in the order of the structure's list, and are given only where an element's atoms differ by 0.05 e or more.", "A Bader charge is not an oxidation state: in a salt it's usually smaller, and in an alloy it also counts how the atoms share the space.", "Our own script averages the atoms' charges, and gives any maximum of the density on a bond between two like atoms of a non-metal or metalloid to those atoms.", "The values leave out spin–orbit coupling.", "The remaining notes are on the crystal's structure and ground state.", "The gap in r²SCAN is typically 20 to 30% too narrow, by our tests."], "values": {"mean_charges_e": {"Pb": 2.14, "La": 2.2, "Bi": 1.96, "O": -1.22}, "charges_of_unlike_sites_e": {"O1": -1.21, "O2": -1.19, "O3": -1.21, "O4": -1.36, "O5": -1.21, "O6": -1.19, "O7": -1.19}, "mean_basin_volumes_Å3": {"Pb": 14.3, "La": 18.6, "Bi": 18.7, "O": 14.4}}, "structure": {"cell": {"a": 13.392, "b": 7.809, "c": 7.761, "beta": 124.81}, "sites": [["Pb", "2a", 0, 0, 0], ["Pb", "2b", 0, 0.0017, 0.5], ["Pb", "4c", 0.2481, 0.7541, 0.9996], ["La", "2a", 0, 0.4984, 0], ["La", "4c", 0.2457, 0.7485, 0.5045], ["Bi", "2b", 0, 0.4654, 0.5], ["O", "4c", 0.0889, 0.004, 0.338], ["O", "4c", 0.1199, 0.2247, 0.657], ["O", "4c", 0.1244, 0.213, 0.0839], ["O", "4c", 0.1244, 0.4923, 0.3753], ["O", "4c", 0.1253, 0.7841, 0.0946], ["O", "4c", 0.1326, 0.8058, 0.6687], ["O", "4c", 0.1619, 0.5034, 0.91]], "relaxed_in": "r²SCAN", "starting_structure": "a guess, made by putting other elements into another crystal's structure, and relaxing or resizing it with learned potentials"}, "ground_state": {"method": "r²SCAN", "program": "our DFT code", "energy_above_hull_meV_per_atom": 0, "magnetic_order": "none"}, "run_times": {"this_property": ["Our DFT code, r²SCAN single point with Bader charges (22 atoms, 5×5×5 k-mesh): 36 s on 16 vCPUs (Intel Xeon)."]}}